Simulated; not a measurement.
{"formula": "U3Tl2Po6", "space_group": "C2/m", "property": "Bader charges", "method": {"name": "r²SCAN+rVV10, with Bader's analysis of the density", "program": "our DFT code", "known_error": "In our tests on over 100 crystals, our DFT code's and VASP's mean charges of an element differed by 0.01 e in the median, and by about 0.3 e at most, in perchlorates, where our DFT code's match a calculation with all the electrons."}, "notes": ["A Bader charge is not an oxidation state: in a salt it's usually smaller, and in an alloy it also counts how the atoms share the space.", "Our own script averages the atoms' charges, and gives any maximum of the density on a bond between two like atoms of a non-metal or metalloid to those atoms.", "Electrons between the atoms, as in an electride, count as an atom's unless the density has a maximum there.", "The values leave out spin–orbit coupling.", "The remaining notes are on the crystal's structure and ground state.", "Nearly all the compounds of Po from which the hull is built are copies of like elements' compounds, so a missing competing phase is likelier than usual.", "A partly filled 5f shell has several states in r²SCAN, and a calculation can end in one that is up to 0.1 eV per atom above the lowest, with another gap and another ranking of the magnetic orders. In our tests, r²SCAN's volumes for metals with moments on uranium ran from 4% too small to 7% too large.", "DFT can miss strong correlation in the 5f bands of uranium, so the real states at the Fermi level may be quite different.", "r²SCAN+rVV10 can give a metal moments that are too large, or that the real one lacks, and can choose the wrong order."], "caution": "The crystal's structure or ground state is in some doubt; see the notes after the results.", "structure": {"cell": {"a": 7.762, "b": 13.446, "c": 8.727, "beta": 107.39}, "sites": [["U", "2a", 0, 0, 0], ["U", "4g", 0, 0.3309, 0], ["Tl", "4h", 0, 0.1653, 0.5], ["Po", "4i", 0.2623, 0, 0.7732], ["Po", "8j", 0.2464, 0.1641, 0.2297]], "relaxed_in": "r²SCAN+rVV10", "starting_structure": "a guess, made by putting other elements into another crystal's structure, with its cell estimated from like compounds, by learned potentials and a fit to DFT's volumes"}, "values": {"mean_charges_e": {"U": 1.59, "Tl": 0.43, "Po": -0.94}, "mean_basin_volumes_Å3": {"U": 25.1, "Tl": 33.0, "Po": 48.1}}, "ground_state": {"method": "r²SCAN+rVV10", "program": "our DFT code", "energy_above_hull_meV_per_atom": 26, "magnetic_order": "antiferromagnetic", "kind_of_order_is_decided_in_this_method": false}, "notes_on_the_results": {"notes": ["The remaining notes are on the crystal's structure and ground state.", "The ground state's moments on uranium are the spins alone, without the orbital moments that spin–orbit coupling brings. The real moments on uranium, and their order, may be quite different, and in many such metals they vanish.", "The magnetic order is undecided, since the lowest states are too close to rank with confidence."]}, "run_times": {"this_property": ["Our DFT code, r²SCAN+rVV10 single point with Bader charges (22 atoms, 120 k-points, spin-polarised): 3.5 min on 16 vCPUs (Intel Xeon)."]}}